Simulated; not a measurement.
{"material": "amorphous Si₂₀Se₆₁.₆Te₁₈.₄", "family": "chalcogenide glasses", "design": {"Ge": 0, "As": 0, "Sb": 0, "Si": 20, "Ga": 0, "chalcogens": {"Se": 77, "Te": 23}}, "nominal_atomic_percent": {"Si": 20, "Se": 61.6, "Te": 18.4}, "method": "One small cell of this glass, which a learned potential quenched from the melt. r²SCAN-D3 in the DFT code relaxed the atoms without spin, in a cell whose volume the potential had set, and HSE06 was run on the result. A gap lies between a cell's highest filled and lowest empty levels at Γ. The gap without tail states leaves about four orbitals per hundred atoms out of each band. The formation energy is from the elements' crystals, with no correction. The quench is many orders of magnitude faster than any real melt's, and the glass has no hydrogen or pores, so a deposited film may be denser or lighter. This composition may crystallise or unmix when it is really melted. In tests r²SCAN-D3 lowered the potential's resting cells by 20 to 75 meV/atom, so the potential's structures are approximate.", "check_against_measurements": "None of these values has been checked against measurements.", "atoms_in_the_cell": {"Se": 49, "Si": 16, "Te": 15}, "shows_crystalline_order": false, "formation_energy_ev_per_atom": -0.203, "r2scan_gap_ev": 0.591, "r2scan_gap_without_tail_states_ev": 1.618, "hse06_gap_ev": 0.937, "hse06_gap_without_tail_states_ev": 2.111, "relaxation": {"converged": true, "steps": 30, "energy_change_ev": -2.603, "largest_force_left_ev_per_angstrom": 0.046}, "structure_from_the_learned_potential": {"cubic_cell_side_angstrom": 13.886, "positions_angstrom": {"Se": [[13.438, 3.825, 3.123], [7.679, 5.654, 7.484], [12.711, 0.985, 8.683], [10.685, 7.327, 12.582], [3.169, 5.99, 1.617], [6.318, 6.058, 13.591], [4.816, 9.096, 1.688], [9.133, 0.373, 9.56], [11.103, 12.028, 0.035], [3.686, 7.938, 12.153], [1.731, 3.488, 13.605], [11.677, 10.662, 12.092], [1.525, 6.647, 9.566], [5.928, 12.808, 2.735], [12.343, 8.837, 3.762], [2.446, 8.05, 4.674], [11.162, 2.301, 5.673], [12.225, 3.14, 1.213], [12.984, 9.719, 8.225], [4.774, 0.524, 5.99], [7.073, 11.115, 3.946], [10.463, 12.118, 6.825], [1.759, 12.862, 9.669], [11.744, 0.593, 4.143], [0.974, 0.55, 2.069], [7.15, 1.435, 8.795], [13.408, 4.57, 7.353], [6.585, 11.735, 7.682], [3.388, 4.912, 6.799], [9.31, 10.236, 9.522], [12.969, 4.426, 11.082], [1.62, 11.59, 13.362], [4.474, 8.081, 7.89], [5.353, 11.78, 13.033], [10.418, 7.016, 9.125], [5.723, 6.741, 4.462], [8.308, 4.35, 10.895], [2.37, 11.883, 7.622], [8.501, 9.0, 6.043], [11.997, 12.396, 10.492], [9.29, 11.48, 3.254], [10.735, 2.095, 9.331], [1.035, 1.537, 5.702], [7.112, 7.95, 10.542], [13.586, 0.918, 12.375], [1.972, 2.805, 9.818], [10.97, 6.304, 5.608], [8.22, 0.543, 5.338], [4.887, 4.955, 10.199]], "Si": [[3.998, 6.951, 5.963], [4.5, 7.296, 0.301], [13.744, 1.639, 3.749], [0.582, 4.562, 9.37], [6.226, 0.626, 4.241], [8.324, 6.239, 9.597], [0.172, 1.98, 0.465], [6.759, 0.039, 7.016], [3.586, 6.142, 8.712], [4.026, 7.491, 3.124], [13.127, 2.344, 6.877], [11.255, 11.127, 8.733], [5.506, 6.686, 11.556], [8.678, 10.826, 7.436], [0.649, 2.886, 11.679], [9.406, 7.102, 7.055]], "Te": [[5.842, 2.05, 12.533], [0.145, 11.358, 6.537], [9.83, 4.992, 12.874], [11.366, 7.745, 1.393], [13.756, 10.693, 2.883], [9.051, 10.767, 0.831], [9.387, 5.105, 3.902], [8.827, 7.335, 2.405], [1.955, 10.712, 11.009], [3.977, 0.065, 12.956], [8.408, 2.8, 1.91], [7.494, 12.345, 11.805], [8.05, 0.739, 13.46], [0.578, 9.482, 0.513], [5.885, 2.737, 2.908]]}}, "structure_relaxed_by_dft": {"cubic_cell_side_angstrom": 13.886, "positions_angstrom": {"Se": [[13.862, 4.077, 3.334], [8.17, 5.301, 7.451], [12.731, 1.018, 8.743], [10.94, 6.967, 12.762], [3.059, 6.315, 1.367], [6.18, 5.648, 13.274], [5.268, 8.961, 1.26], [9.165, 0.598, 9.884], [10.146, 12.213, 13.777], [4.04, 7.979, 11.761], [2.262, 3.356, 13.413], [12.023, 11.211, 12.597], [1.741, 6.568, 9.27], [5.016, 12.962, 2.904], [11.443, 9.994, 3.607], [2.885, 8.352, 4.475], [11.08, 2.416, 5.638], [12.786, 3.699, 1.245], [12.976, 9.521, 8.556], [4.744, 0.316, 6.528], [6.202, 11.05, 3.662], [10.627, 12.044, 7.112], [1.656, 12.189, 10.203], [11.663, 0.999, 3.833], [1.141, 0.783, 2.147], [7.324, 1.394, 8.647], [13.472, 4.492, 7.293], [6.825, 11.551, 7.649], [3.531, 4.911, 6.404], [9.54, 10.158, 9.874], [13.279, 4.515, 11.069], [2.208, 10.652, 13.68], [4.799, 7.948, 7.656], [4.761, 11.983, 11.608], [10.747, 6.865, 9.167], [5.863, 6.596, 4.1], [8.585, 4.144, 10.958], [2.516, 11.181, 8.281], [8.541, 8.803, 6.43], [12.036, 12.623, 10.702], [8.273, 11.285, 2.703], [10.856, 2.204, 9.677], [0.888, 1.346, 5.755], [7.402, 7.704, 10.378], [13.611, 1.132, 12.565], [2.076, 2.669, 9.708], [11.321, 6.522, 5.495], [7.926, 0.346, 5.007], [5.053, 4.796, 9.801]], "Si": [[4.262, 6.959, 5.686], [4.613, 7.203, 13.817], [13.793, 1.836, 3.762], [0.754, 4.499, 9.245], [5.716, 0.583, 4.466], [8.69, 5.968, 9.598], [0.51, 2.249, 0.504], [6.927, 13.749, 7.02], [3.768, 6.036, 8.367], [4.259, 7.615, 2.815], [13.013, 2.289, 6.891], [11.403, 11.139, 9.069], [5.689, 6.479, 11.217], [8.922, 10.63, 7.734], [0.879, 2.888, 11.636], [9.756, 6.929, 7.099]], "Te": [[5.824, 1.952, 12.176], [0.393, 10.972, 6.897], [10.043, 4.694, 13.129], [10.974, 8.49, 1.301], [13.051, 11.704, 2.724], [8.316, 10.448, 0.128], [9.864, 5.305, 3.797], [8.759, 7.445, 2.515], [0.897, 10.119, 11.486], [3.77, 0.285, 12.683], [7.328, 3.349, 2.109], [7.198, 12.246, 12.093], [7.605, 1.331, 0.282], [0.81, 9.69, 1.634], [4.986, 2.738, 3.412]]}}, "run_times": ["a learned potential's quench at 0.5 K/ps in LAMMPS, 4 melts to a run, 4 runs (399 to 401 atoms): 4,323 to 6,240 s each on 4 vCPUs (AMD EPYC).", "a learned potential's quench of 6 small cells in LAMMPS (81 atoms): 322 s on 4 vCPUs (AMD EPYC).", "r²SCAN-D3 relaxation, 6 runs (79 to 81 atoms): 148 to 479 s each on 16 vCPUs (Intel Xeon).", "r²SCAN-D3 single point, 6 runs (79 to 81 atoms): 9 to 21 s each on 16 vCPUs (Intel Xeon).", "HSE06 single point, 6 runs (79 to 81 atoms): 41 to 73 s each on 16 vCPUs (Intel Xeon)."]}